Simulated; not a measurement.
{"material": "F-43m GaAs(110) on Fd-3m MgAl₂O₄(110)", "family": "junctions of semiconductors and insulators", "design": {"substrate": "MgAl2O4", "film": "GaAs", "fit": 1}, "method": "One abrupt interface between two stoichiometric slabs in vacuum, at 0 K, with the film strained to the substrate. Indices are on the axes of each space group's standard setting. Each crystal was relaxed beforehand in r²SCAN+rVV10 in VASP. The learned potential PET-MAD ranked its faces and endings, and with D3 chose the arrangement, and but for magnetic metals and some other magnets set the film's thinning and inner displacements and each slab's far face, which DFT holds as they are. r²SCAN+rVV10 in our DFT code (PAW, 480 eV, dipole correction) relaxed up to 6 Å on each side of the interface, and the same atoms of each slab alone, for up to three pairs of endings. The values are those of the pair with the highest work of separation less the cost of its two cuts, which is the potential's less what the bare slabs gain in DFT. Band edges are those of the unstrained bulk crystals in HSE06, plus any spin–orbit shift from r²SCAN in VASP, lined up by the atoms' potentials in each slab's middle, and followed to the interface along any field there.", "check_against_measurements": {"summary": "The valence offsets were compared with published measurements on 103 pairs, whatever face was measured, and the conduction offsets on 40, many of them derived from measured gaps. They were 0.91 and 0.93 eV off (root mean square). Half of the valence offsets were within 0.38 eV, but 19 missed by over 1 eV, and the worst by 3.9 eV. Sorted afterwards, those with a face that is said to be made neutral by a partly filled plane, or with a warning of a field, did no better than predicting no change, and those with a gap of over 6 eV were about 1.2 eV off. The work and the dipole are unchecked. About a fifth of the library was added after this comparison: most of its magnets, ordered alloys and semimetals, every crystal of over 24 atoms, and those with Pr, Nd or a noble gas.", "properties": {"valence offset": {"bar": "missed, with a mean error in a change of 0.92 eV, against a bar of 0.35 and 1.76 for predicting no change", "least_change_taken_as_resolved": "0.95 eV"}, "conduction offset": {"bar": "missed, with a mean error in a change of 0.70 eV, against a bar of 0.35 and 1.42 for predicting no change", "least_change_taken_as_resolved": "0.95 eV"}}}, "known_limit": "Our DFT code often warns that a k-mesh, which is shifted off Γ, lacks the crystal's symmetry. For 107 bulk crystals with that warning, the HSE06 gaps were within 0.1 eV of VASP's. Its effect on the slabs is untested.", "warnings": ["Nothing tests how far the two crystals would react in time, or whether this interface could be grown. Other faces, endings or oxygen contents can give very different values."], "caution": "Some of these results are doubtful; see the notes after them.", "substrate": {"formula": "MgAl2O4", "space_group": "Fd-3m", "lattice_lengths_A": [8.062, 8.062, 8.062], "face": "(110)", "cells_in_the_ending": 1, "outer_planes_before_relaxing": "AlO, O at 0.3 Å, Mg₂Al₂O₄ at 1.6 Å, Al₂O₂ at 2.9 Å (the cut goes through a plane of Al₂O₂, and leaves it partly filled, with AlO)", "on_the_relaxed_bare_face": "each element's outermost atom lies at a depth of 0.0 Å for O, 0.3 Å for Al and 1.2 Å for Mg", "hse06_gap_eV": 7.27, "r2scan_rvv10_gap_without_spin_orbit_coupling_eV": 6.22, "spin_orbit_coupling_included": false, "bare_ionisation_energy_eV": 8.0, "bare_electron_affinity_eV": 0.73}, "film": {"formula": "GaAs", "space_group": "F-43m", "lattice_lengths_A": [5.65, 5.65, 5.65], "face": "(110)", "cells_in_the_ending": 1, "outer_planes_before_relaxing": "GaAs, GaAs at 2.0 Å", "on_the_relaxed_bare_face": "each element's outermost atom lies at a depth of 0.0 Å for As and 0.7 Å for Ga", "note": "The lattice lengths are the unstrained crystal's, and the bare levels the strained film's.", "hse06_gap_eV": 1.31, "r2scan_rvv10_gap_without_spin_orbit_coupling_eV": 1.02, "spin_orbit_coupling_included": true, "bare_ionisation_energy_eV": 5.18, "bare_electron_affinity_eV": 3.88}, "fit": "2 cells of GaAs(110) on 1 of MgAl₂O₄(110), with [001] along [1-10], in 46.0 Å² and 146 atoms; the film is strained by +0.9% and +0.9% in the plane and −0.4% along its normal", "values": {"valence_offset_eV": 4.06, "conduction_offset_eV": -1.9, "work_of_separation_J_per_m2": 1.13, "shortest_distance_across_A": 1.94, "interface_dipole_eV": 1.25, "alignment": "straddling (type I), with the lower conduction edge in GaAs and the higher valence edge in GaAs"}, "standard_errors": {}, "definitions": {"valence_offset_eV": "The film's valence edge less the substrate's.", "conduction_offset_eV": "The film's conduction edge less the substrate's.", "work_of_separation_J_per_m2": "The energy to part the interface into two relaxed slabs, with the film still strained.", "shortest_distance_across_A": "The shortest distance between an atom of the substrate and one of the film.", "interface_dipole_eV": "How far joining raises the film's levels against the substrate's, from where a common vacuum level puts them."}, "search": ["the learned potential PET-MAD, with D3's dispersion, relaxed 32 placings, and has a work of separation of 1.07 J/m² for this one", "MgAl₂O₄ ends, before relaxing and in one cell of its face, in AlO, O at 0.3 Å, Mg₂Al₂O₄ at 1.6 Å, Al₂O₂ at 2.9 Å (the cut goes through a plane of Al₂O₂, and leaves it partly filled, with AlO)", "GaAs ends, before relaxing and in one cell of its face, in GaAs, GaAs at 2.0 Å"], "other_endings": [], "bonding": "shortest distance across 1.94 Å (Ga–O, the film's atom first); contacts within 1.17 times their covalent radii and 0.7 Å of both atoms' shortest: Ga–O 4.4 per nm² at 1.94–2.09 Å, As–Al 2.2 per nm² at 2.78 Å, As–Mg 2.2 per nm² at 2.94 Å", "structure": {"cell_A": [[5.7, 0.0, 0.0], [0.0, 8.062, 0.0], [0.0, 0.0, 57.6]], "symbols": "O Al O Mg Mg Al Al O O O O O O Al Al O O Mg Mg Al Al O O O O O O Al Al O O Mg Mg Al Al O O O O O O Al Al O O Mg Mg Al Al O O O O O O Al Al O O Mg Mg Al Al O O O O O O Al Al O O Mg Mg Al Al O O O O O O Al Al O O Mg Mg Al Al O O O O O Al O Ga As Ga As Ga As Ga As Ga As Ga As Ga As Ga As Ga As Ga As Ga As Ga As Ga As Ga As Ga As Ga As Ga As Ga As Ga As Ga As Ga As Ga As Ga As Ga As", "substrate_atoms": 98, "positions_from_the_learned_potential_A": [[3.7, 4.55, 7.03], [3.01, 3.0, 7.36], [2.93, 1.2, 7.23], [2.95, 5.98, 8.23], [5.48, 4.13, 8.28], [1.57, 0.89, 8.51], [4.17, 0.88, 8.65], [4.21, 2.74, 8.69], [4.38, 7.2, 8.54], [1.48, 2.97, 8.29], [1.4, 7.17, 8.43], [2.78, 1.15, 9.85], [0.07, 0.91, 9.57], [0.06, 6.99, 9.72], [2.87, 3.04, 9.99], [2.86, 4.9, 9.97], [0.0, 5.12, 9.95], [0.01, 1.99, 11.23], [2.85, 7.97, 11.33], [4.29, 5.06, 11.27], [1.42, 5.05, 11.25], [1.26, 6.92, 11.26], [1.56, 3.14, 11.29], [4.46, 6.94, 11.28], [4.14, 3.13, 11.34], [5.7, 5.15, 12.54], [2.85, 4.93, 12.54], [2.85, 3.02, 12.69], [5.7, 7.05, 12.69], [0.0, 0.9, 12.85], [2.85, 1.12, 12.85], [2.85, 6.05, 14.12], [5.7, 4.03, 14.12], [1.43, 1.01, 14.12], [4.28, 1.01, 14.12], [4.12, 2.91, 14.12], [4.43, 7.16, 14.12], [1.58, 2.91, 14.12], [1.27, 7.16, 14.12], [2.85, 1.12, 15.39], [5.7, 0.9, 15.39], [0.0, 7.05, 15.55], [2.85, 3.02, 15.55], [2.85, 4.93, 15.7], [5.7, 5.15, 15.7], [5.7, 2.02, 16.97], [2.85, 0.0, 16.97], [4.28, 5.04, 16.97], [1.43, 5.04, 16.97], [1.27, 6.95, 16.97], [1.58, 3.13, 16.97], [4.43, 6.95, 16.97], [4.12, 3.13, 16.97], [0.0, 5.15, 18.24], [2.85, 4.93, 18.24], [2.85, 3.02, 18.4], [0.0, 7.05, 18.4], [5.7, 0.9, 18.55], [2.85, 1.12, 18.55], [2.85, 6.05, 19.82], [0.0, 4.03, 19.82], [1.43, 1.01, 19.82], [4.28, 1.01, 19.82], [4.12, 2.91, 19.82], [4.43, 7.16, 19.82], [1.58, 2.91, 19.82], [1.27, 7.16, 19.82], [2.85, 1.12, 21.09], [0.0, 0.9, 21.09], [0.0, 7.05, 21.25], [2.85, 3.02, 21.25], [2.85, 4.93, 21.4], [0.0, 5.15, 21.4], [5.7, 2.02, 22.66], [2.85, 7.98, 22.61], [4.28, 5.05, 22.67], [1.42, 5.05, 22.68], [1.25, 6.93, 22.66], [1.57, 3.15, 22.63], [4.45, 6.93, 22.67], [4.13, 3.15, 22.65], [5.69, 5.11, 24.02], [2.86, 4.93, 23.96], [2.85, 3.06, 23.99], [5.7, 7.0, 24.19], [5.68, 0.98, 24.33], [2.85, 1.17, 24.09], [2.87, 6.07, 25.61], [5.66, 3.99, 25.66], [1.52, 0.94, 25.3], [4.16, 0.93, 25.34], [4.12, 2.83, 25.49], [4.35, 7.25, 25.42], [1.54, 2.87, 25.38], [1.38, 7.24, 25.36], [2.79, 1.16, 26.76], [2.76, 3.03, 26.71], [2.97, 4.74, 27.05], [4.58, 2.98, 49.91], [3.4, 0.96, 50.57], [2.15, 0.97, 48.44], [0.73, 2.98, 48.34], [4.97, 2.98, 46.35], [3.55, 0.97, 46.38], [2.14, 0.97, 44.38], [0.72, 2.98, 44.38], [4.99, 2.98, 42.39], [3.57, 0.97, 42.39], [2.14, 0.97, 40.4], [0.72, 2.98, 40.4], [4.99, 2.98, 38.41], [3.57, 0.97, 38.41], [2.14, 0.97, 36.42], [0.72, 2.98, 36.42], [4.99, 2.98, 34.43], [3.57, 0.97, 34.43], [2.15, 0.97, 32.42], [0.72, 2.98, 32.43], [4.97, 2.98, 30.44], [3.57, 0.95, 30.42], [1.89, 0.84, 28.61], [0.58, 3.02, 28.37], [4.58, 7.01, 49.91], [3.4, 4.99, 50.57], [2.15, 5.0, 48.44], [0.73, 7.01, 48.34], [4.97, 7.02, 46.35], [3.55, 5.0, 46.38], [2.14, 5.0, 44.38], [0.72, 7.02, 44.38], [4.99, 7.02, 42.39], [3.57, 5.0, 42.39], [2.14, 5.0, 40.4], [0.72, 7.02, 40.4], [4.99, 7.02, 38.41], [3.57, 5.0, 38.41], [2.14, 5.0, 36.42], [0.72, 7.02, 36.42], [4.99, 7.02, 34.43], [3.57, 5.0, 34.43], [2.13, 5.0, 32.45], [0.72, 7.02, 32.46], [5.04, 7.01, 30.43], [3.59, 5.02, 30.51], [1.99, 5.1, 28.68], [0.47, 6.96, 28.29]], "relaxed_positions_A": [[3.7, 4.55, 7.03], [3.01, 3.0, 7.36], [2.93, 1.2, 7.23], [2.95, 5.98, 8.23], [5.48, 4.13, 8.28], [1.57, 0.89, 8.51], [4.17, 0.88, 8.65], [4.21, 2.74, 8.69], [4.38, 7.2, 8.54], [1.48, 2.97, 8.29], [1.4, 7.17, 8.43], [2.78, 1.15, 9.85], [0.07, 0.91, 9.57], [0.06, 6.99, 9.72], [2.87, 3.04, 9.99], [2.86, 4.9, 9.97], [0.0, 5.12, 9.95], [0.01, 1.99, 11.23], [2.85, 7.97, 11.33], [4.29, 5.06, 11.27], [1.42, 5.05, 11.25], [1.26, 6.92, 11.26], [1.56, 3.14, 11.29], [4.46, 6.94, 11.28], [4.14, 3.13, 11.34], [5.7, 5.15, 12.54], [2.85, 4.93, 12.54], [2.85, 3.02, 12.69], [5.7, 7.05, 12.69], [0.0, 0.9, 12.85], [2.85, 1.12, 12.85], [2.85, 6.05, 14.12], [5.7, 4.03, 14.12], [1.43, 1.01, 14.12], [4.28, 1.01, 14.12], [4.12, 2.91, 14.12], [4.43, 7.16, 14.12], [1.58, 2.91, 14.12], [1.27, 7.16, 14.12], [2.85, 1.12, 15.39], [5.7, 0.9, 15.39], [0.0, 7.05, 15.55], [2.85, 3.02, 15.55], [2.85, 4.93, 15.7], [5.7, 5.15, 15.7], [5.7, 2.02, 16.97], [2.85, 0.0, 16.97], [4.28, 5.04, 16.97], [1.43, 5.04, 16.97], [1.27, 6.95, 16.97], [1.58, 3.13, 16.97], [4.43, 6.95, 16.97], [4.12, 3.13, 16.97], [0.0, 5.15, 18.24], [2.85, 4.93, 18.24], [2.85, 3.02, 18.4], [0.0, 7.05, 18.4], [5.7, 0.9, 18.55], [2.85, 1.12, 18.55], [2.85, 6.05, 19.82], [0.0, 4.03, 19.82], [1.43, 1.01, 19.82], [4.28, 1.01, 19.82], [4.12, 2.91, 19.82], [4.43, 7.16, 19.82], [1.58, 2.91, 19.82], [1.27, 7.16, 19.82], [2.85, 1.12, 21.09], [0.0, 0.9, 21.09], [0.0, 7.05, 21.25], [2.85, 3.02, 21.25], [2.85, 4.93, 21.4], [0.0, 5.15, 21.4], [5.7, 2.02, 22.67], [2.85, 7.98, 22.62], [4.28, 5.05, 22.68], [1.42, 5.05, 22.68], [1.25, 6.93, 22.66], [1.57, 3.15, 22.64], [4.45, 6.93, 22.67], [4.13, 3.15, 22.65], [5.7, 5.11, 24.02], [2.86, 4.93, 23.97], [2.85, 3.06, 24.0], [5.7, 7.0, 24.2], [5.69, 0.98, 24.34], [2.86, 1.17, 24.11], [2.88, 6.06, 25.63], [5.67, 4.0, 25.68], [1.52, 0.94, 25.31], [4.17, 0.93, 25.36], [4.13, 2.84, 25.48], [4.36, 7.24, 25.42], [1.55, 2.88, 25.39], [1.39, 7.24, 25.36], [2.8, 1.16, 26.78], [2.78, 3.02, 26.71], [2.97, 4.72, 27.08], [4.55, 2.96, 49.93], [3.37, 0.94, 50.59], [2.12, 0.95, 48.45], [0.7, 2.96, 48.36], [4.94, 2.97, 46.37], [3.52, 0.95, 46.4], [2.11, 0.95, 44.4], [0.69, 2.97, 44.4], [4.96, 2.97, 42.41], [3.54, 0.95, 42.41], [2.11, 0.95, 40.42], [0.69, 2.97, 40.42], [4.96, 2.97, 38.43], [3.54, 0.95, 38.43], [2.11, 0.95, 36.44], [0.69, 2.97, 36.44], [4.96, 2.97, 34.45], [3.54, 0.95, 34.45], [2.12, 0.95, 32.45], [0.69, 2.96, 32.45], [4.93, 2.97, 30.47], [3.54, 0.93, 30.43], [1.88, 0.82, 28.62], [0.55, 2.98, 28.38], [4.55, 6.99, 49.93], [3.37, 4.97, 50.59], [2.12, 4.98, 48.45], [0.7, 6.99, 48.36], [4.94, 7.0, 46.37], [3.52, 4.98, 46.4], [2.11, 4.98, 44.4], [0.69, 7.0, 44.4], [4.96, 7.0, 42.41], [3.54, 4.98, 42.41], [2.11, 4.98, 40.42], [0.69, 7.0, 40.42], [4.96, 7.0, 38.43], [3.54, 4.98, 38.43], [2.11, 4.98, 36.44], [0.69, 7.0, 36.44], [4.96, 7.0, 34.45], [3.54, 4.98, 34.45], [2.1, 4.98, 32.47], [0.69, 7.0, 32.46], [5.01, 6.99, 30.43], [3.56, 5.0, 30.52], [1.96, 5.07, 28.69], [0.46, 6.94, 28.29]], "largest_force_eV_per_A": 0.072}, "notes_on_the_results": {"warnings": ["MgAl₂O₄'s bare levels, and so the dipole, are those of its partly filled plane, and may be far from a real surface's. So may the line-up, where the crystals hardly bond."]}, "run_times": ["structure search with the learned potential PET-MAD and D3 (146 atoms): 410 s on 16 vCPUs (AMD EPYC).", "r²SCAN+rVV10 potentials and edges of a bulk crystal in our DFT code, 2 runs (2 to 14 atoms): 4 to 9 s each on 16 vCPUs (AMD EPYC, Intel Xeon).", "HSE06 band edges of a bulk crystal in our DFT code, 2 runs (2 to 14 atoms): 11 s each on 16 vCPUs (Intel Xeon).", "r²SCAN+rVV10 relaxation of a slab in our DFT code, 3 runs (48 to 146 atoms): 30 to 387 s each on 16 vCPUs (AMD EPYC, Intel Xeon).", "r²SCAN+rVV10 single point of a slab in our DFT code, 3 runs (48 to 146 atoms): 66 to 234 s each on 16 vCPUs (AMD EPYC)."]}